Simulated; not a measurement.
{"film": "amorphous InGaZnO₄ of low density (5.53 g/cm³)", "defect": "one added O", "series": "Added O atoms in amorphous InGaZnO₄ of low density (5.53 g/cm³), from site to site", "method": "Plane-wave PAW DFT in our DFT code, at the one k-point (¼, ¼, ¼) and at the film's own fixed lattice. r²SCAN found the structures, with the middle of a smooth cutoff at 330 eV in the searches and then at 540 eV. HSE06, DD-PBE0 and HISS are single points at those structures, at 510 eV. DD-PBE0 has 1/ε∞ = 0.292 of exact exchange, by the film's calculated ε∞, and HISS is a double range-separated hybrid. An even number of electrons was relaxed without spin, and then tested for a lower magnetic state in r²SCAN, but in the hybrids only at a peroxide's saddles with a narrow gap. \"HSE06, relaxed\" is no single point, but has each structure converged again in HSE06. At each charge DFT relaxed starting structures about the site. Where a first round of those gave a form of the wanted sort, with an even number of electrons, a learned potential proposed more. The lowest form of that sort was taken, which needn't be the lowest in the cell. Where hops were searched, it then settled, step by step, into any lower minimum that it reaches with its charge kept, either over less than 0.2 eV or, if that minimum is no hop away, by a way no higher than its lowest hop. The film wasn't annealed about it. At −2 the added O is an oxide ion like the rest, and is taken to be the one that is left over when all O are matched to the perfect film's sites by the least movement. At 0 two O are bonded, as a peroxide. The first starts lay within about 3.5 Å of the chosen O, and were followed wherever they relaxed to. The charge −1, which has one hole within 4.2 Å of the added O, was searched from their forms. A single hole counts as trapped if two atoms have at least 0.45 of its spin in r²SCAN, by Hirshfeld's moments. r²SCAN tends to spread a hole, and to distort the film too little about it. It may find none where a hybrid would, and the hybrids' single points may bind one too weakly. That, or a missed form, would make the correlation energy U too low. So a hole was also relaxed in HSE06 directly, with the metals pushed back from one O near the defect, and the spin set there. It began from r²SCAN's lowest minimum, or from the form with no hole, and r²SCAN's starts may include its result. In \"HSE06, relaxed\", levels and comparisons between sites take the lower of the two forms, unless that hole went over 4.2 Å away. Where it's over 0.1 eV the lower, those comparisons leave out the other methods' values that involve this charge, as a film's means always do. They leave out those values in every method where HSE06's hole didn't stay at the defect, and r²SCAN's lies over 0.2 eV above one that spread or went elsewhere. A hop moves the defect by over 1.5 Å, or changes which anions are bonded to each other. It keeps its charge all the way, and in r²SCAN has a barrier back of at least 0.15 eV. Ways on which the charge leaves for a band weren't aimed at, and don't count. An oxide ion often moves by pushing on the next, so any O within 3 Å of it may make that move. But where the spare's own place moves no more than 1.5 Å, it's called a rearrangement, and isn't ranked among the ion's hops. A peroxide's paths were searched without spin, so a lower one on which its two holes part would be missed. A hop's barrier is r²SCAN's highest saddle over the start, with no zero-point energy or correction for images. Where it has several, those within 0.1 eV of that one were tested too, and some lower ones, as where its prefactor is large. So was every saddle at which a peroxide's bond is over 1.6 Å long, or shared with a third O, as the hybrids raise those. Its rate adds the waiting time over any of them that lengthens the wait by a quarter or more in some method. An untested one may still be the slowest. A rate is along that one way, and counts no time in any minimum but the start. A hop's end may fall further. A single hop may be undone, so these aren't the activation energies of diffusion. Climbing-image nudged elastic bands (NEBs) ran towards the likeliest neighbouring minima. A saddle was sought at each hump, and any that converged was relaxed down both sides, until saddles, or NEBs with no hump, joined the two ends, or a few rounds had run. The lowest hops found are given, with each sort of end in turn. Rates are from harmonic transition-state theory with quantum modes and no thermal expansion, times Skodje and Truhlar's tunnelling factor for a parabolic barrier. A prefactor is one saddle's rate divided by exp(−barrier/kT), so it includes the zero-point energy, which the barrier leaves out. Every method's rate has r²SCAN's prefactor, in which any other mode within 15 cm⁻¹ of zero counts as 15. The modes are the whole cell's, at the lower cutoff. Structures and charges are r²SCAN's. A way that was still unjoined after a few rounds of NEBs was dropped, unless those put it under every joined hop, in which case more were run. In, Ga and Zn count as bonded to O, F or N within 2.65, 2.35 and 2.5 Å, and to Cl within 0.35 more. Two anions are bonded within 2.1 Å, or 2.3 with Cl. A metal's count of O leaves out an added O₂. Its bond to O is broken or made if it passes that length by 0.15 Å on both sides.", "film's_making": "The film is modelled by 8 cubic, periodic and stoichiometric cells of 168 atoms, with no surface and no hydrogen of their own. A learned potential cooled each from a melt, at 10 K/ps from 1,900 to 700 K, in a swollen box that it then released, which left it less dense, with wider voids. r²SCAN relaxed the cells to zero pressure, though a cube keeps a shear stress of about 1 GPa, and aged them: it put a vacancy (neutral, and +2) or a proton at each O, or a hydride beside each metal atom, relaxed, undid that and relaxed again, and kept any form that was over 0.04 eV lower with no O–O or metal–metal bond. A wider search can still find lower ones. A sputtered or ALD film isn't made so, and its structure may differ.", "known_errors": "At 14 sites of seven such defects in two compositions, r²SCAN's search was repeated with about twice the starts and paths. Two, of F and Cl in an O's place, found lower starts and hadn't ended. Of the others' 14 lowest barriers, eight stayed within 0.05 eV, and six fell, by 3 to 23%, so a lower hop is often missed. Converged again in cells four times as large, in r²SCAN at the lower cutoff, 13 barriers moved by 0.06 eV (root mean square; 4% of their mean), and one of them by about 20%. Another, which moves 26 atoms, didn't converge there. At the same structures, 94 r²SCAN barriers, none of them O₂'s, differed in VASP by 0.05 eV (root mean square; 4% of their mean), and the oxide ion's by 9%. Against the RPA at the same structures, 131 barriers of F, Cl, N₂ and the oxide ion differed by 8% in r²SCAN, 4% in HSE06, 5% in DD-PBE0 and 14% in HISS (root mean squares, over their mean of 1.3 eV). But 31 of a peroxide were on average 5% under the RPA's in r²SCAN, and 28% over it in HSE06, 33% in DD-PBE0 and 55% in HISS. These defects' prefactors weren't tested, and nor was the harmonic approximation.", "lab_check": "We know of no measured barrier or rate that is surely this defect's, so these values are unchecked.", "cell": {"atoms": "In24 Ga24 Zn24 O96", "side_Å": 13.11, "film's_density_g/cm³": 5.53}, "site": "cell 1, site 111, an O that was chosen at random, apart from its cell's others", "charges": [{"charge": "−2", "start": {"it_is": "an oxide ion", "its_anions": [{"atom": "O", "its_metals_(and_how_many_O_each_has)": "Ga at 1.89 Å (5 O), Zn at 1.91 Å (5 O), In at 2.09 Å (5 O)", "Bader_charge_e": -1.3}]}, "other_charges'_lowest_forms,_with_electrons_at_the_conduction_edge": {"0": {"away_Å": 2.0, "over_this_start,_with_that_move_but_no_barrier_eV": {"r²SCAN": 2.66, "HSE06": 3.05, "DD-PBE0": 4.02, "HISS": 4.06, "HSE06, relaxed": 3.08}}, "−1": {"away_Å": 0.2, "over_this_start,_with_that_move_but_no_barrier_eV": {"HSE06, relaxed": 1.76}}}, "search": "22 relaxations at neighbouring places, 20 NEBs and 13 saddles, some of which may be the same", "hops": [{"hop": "the spare oxide ion moves on", "the_spare's_place_moves,_whichever_O_takes_it,_by_Å": 4.92, "saddles_on_the_way": 2, "film's_change": {"furthest_move": "O by 2.00 Å", "move_over_0.5_Å": "14 O, 2 Ga and 1 In", "bonds_broken": "4 In–O, 2 Ga–O and 2 Zn–O", "bonds_made": "6 In–O, 4 Ga–O and 3 Zn–O"}, "saddle": {"its_unstable_mode_moves_most": "O", "moving_O's_metals": "Ga at 1.76 Å (4 O), Zn at 1.85 Å (4 O)", "atoms_within_3.5_Å_of_the_moving_O_xyz": "O 0.00 0.00 0.00; Ga 0.50 0.76 -1.51; Zn 1.12 -0.25 1.45; O -0.93 1.91 -2.04; O -2.32 1.44 1.15; O 2.65 -0.68 -1.28; O 1.67 -2.12 1.37; O 2.00 1.93 -1.38; In 1.80 -2.46 -0.68; O 0.18 0.12 3.22; In -1.54 2.84 -0.26; O 0.77 -0.06 -3.16; O 2.90 0.73 1.32; Zn -1.42 1.28 2.87", "imaginary_wavenumber_cm⁻¹": 98}, "end": {"it_is": "an oxide ion", "its_anions": [{"atom": "O", "its_metals_(and_how_many_O_each_has)": "Ga at 1.84 Å (5 O), Ga at 1.85 Å (5 O), Zn at 1.93 Å (4 O)", "Bader_charge_e": -1.3}]}, "end_over_the_start_eV": {"r²SCAN": 0.96, "HSE06": 0.96, "DD-PBE0": 0.96, "HISS": 1.02, "HSE06, relaxed": 0.94}, "barrier_eV": {"r²SCAN": 1.16, "HSE06": 1.16, "DD-PBE0": 1.16, "HISS": 1.23, "HSE06, relaxed": 1.16}, "barrier's_range_across_methods": {"eV": 0.07, "percent_of_their_mean": 6}, "zero-point_change_eV": -0.01, "rates": {"100 °C": {"prefactor_THz": 6.8, "log10_of_the_rate_per_second": {"r²SCAN": -2.8, "HSE06": -2.8, "DD-PBE0": -2.8, "HISS": -3.7, "HSE06, relaxed": -2.8}, "range_in_decades": 0.9}, "250 °C": {"prefactor_THz": 7.0, "log10_of_the_rate_per_second": {"r²SCAN": 1.7, "HSE06": 1.7, "DD-PBE0": 1.7, "HISS": 1.0, "HSE06, relaxed": 1.7}, "range_in_decades": 0.7}, "400 °C": {"prefactor_THz": 7.1, "log10_of_the_rate_per_second": {"r²SCAN": 4.2, "HSE06": 4.2, "DD-PBE0": 4.2, "HISS": 3.7, "HSE06, relaxed": 4.2}, "range_in_decades": 0.5}}, "notes": ["Much of the cell rearranges on the way, so its barrier and prefactor may depend strongly on the cell's size."]}, {"hop": "the spare oxide ion moves on", "the_spare's_place_moves,_whichever_O_takes_it,_by_Å": 4.92, "saddles_on_the_way": 1, "film's_change": {"furthest_move": "O by 2.25 Å", "move_over_0.5_Å": "14 O, 2 Ga, 1 In and 1 Zn", "bonds_broken": "3 In–O, 3 Ga–O and 4 Zn–O", "bonds_made": "3 In–O, 6 Ga–O and 4 Zn–O"}, "saddle": {"its_unstable_mode_moves_most": "In", "moving_O's_metals": "Zn at 1.89 Å (4 O), Zn at 2.00 Å (5 O), Ga at 2.04 Å (5 O), In at 2.62 Å (5 O)", "atoms_within_3.5_Å_of_the_moving_O_xyz": "O 0.00 0.00 0.00; Zn 0.89 -1.42 -0.88; Zn -1.80 -0.19 0.85; Ga 0.99 -0.40 1.74; In -1.50 1.38 -1.64; O -0.60 -1.26 2.23; O -1.87 2.10 0.46; O 2.66 -0.42 -1.10; O 2.32 0.92 1.52; O -2.79 -0.11 -0.93; O 2.16 -1.87 1.61; Ga 3.23 1.00 -0.06; O 0.99 -1.48 -2.90", "imaginary_wavenumber_cm⁻¹": 92}, "end": {"it_is": "an oxide ion", "its_anions": [{"atom": "O", "its_metals_(and_how_many_O_each_has)": "Ga at 1.88 Å (5 O), Zn at 1.88 Å (4 O), Zn at 1.92 Å (4 O)", "Bader_charge_e": -1.27}]}, "end_over_the_start_eV": {"r²SCAN": 1.49, "HSE06": 1.44, "DD-PBE0": 1.45, "HISS": 1.56, "HSE06, relaxed": 1.42}, "barrier_eV": {"r²SCAN": 1.81, "HSE06": 1.93, "DD-PBE0": 2.0, "HISS": 2.25, "HSE06, relaxed": 1.91}, "barrier's_range_across_methods": {"eV": 0.44, "percent_of_their_mean": 22}, "zero-point_change_eV": -0.06, "rates": {"100 °C": {"prefactor_THz": 40.0, "log10_of_the_rate_per_second": {"r²SCAN": -10.8, "HSE06": -12.4, "DD-PBE0": -13.5, "HISS": -16.8, "HSE06, relaxed": -12.2}, "range_in_decades": 6.0}, "250 °C": {"prefactor_THz": 31.0, "log10_of_the_rate_per_second": {"r²SCAN": -3.9, "HSE06": -5.0, "DD-PBE0": -5.8, "HISS": -8.2, "HSE06, relaxed": -4.9}, "range_in_decades": 4.3}, "400 °C": {"prefactor_THz": 28.0, "log10_of_the_rate_per_second": {"r²SCAN": -0.1, "HSE06": -1.0, "DD-PBE0": -1.5, "HISS": -3.4, "HSE06, relaxed": -0.9}, "range_in_decades": 3.3}}, "notes": ["Much of the cell rearranges on the way, so its barrier and prefactor may depend strongly on the cell's size."]}], "barriers_of_the_other_hops_that_were_found,_in_r²SCAN_at_the_lower_cutoff_eV": [2.24, 2.61]}, {"charge": "0", "start": {"it_is": "a peroxide ion", "bonds": ["O–O at 1.491 Å"], "its_anions": [{"atom": "O", "its_metals_(and_how_many_O_each_has)": "Zn at 2.00 Å (4 O), In at 2.12 Å (6 O), Zn at 2.35 Å (5 O), In at 2.64 Å (7 O)", "Bader_charge_e": -0.76}, {"atom": "O", "its_metals_(and_how_many_O_each_has)": "In at 2.09 Å (7 O)", "Bader_charge_e": -0.64}]}, "other_charges'_lowest_forms,_with_electrons_at_the_conduction_edge": {"−1": {"away_Å": 2.1, "over_this_start,_with_that_move_but_no_barrier_eV": {"HSE06, relaxed": -1.31}}, "−2": {"away_Å": 2.0, "over_this_start,_with_that_move_but_no_barrier_eV": {"r²SCAN": -2.66, "HSE06": -3.05, "DD-PBE0": -4.02, "HISS": -4.06, "HSE06, relaxed": -3.08}}}, "search": "36 relaxations at neighbouring places, 13 NEBs and 20 saddles, some of which may be the same", "hops": [{"hop": "the O–O bond passes to another pair of O", "saddles_on_the_way": 1, "film's_change": {"furthest_move": "O by 1.81 Å", "move_over_0.5_Å": "1 O", "bonds_broken": "1 In–O", "bonds_made": "2 Zn–O"}, "saddle": {"its_unstable_mode_moves_most": "O", "bonds": ["O–O at 1.913 Å", "O–O at 1.936 Å"], "its_anions": [{"atom": "O", "its_metals_(and_how_many_O_each_has)": "Zn at 2.06 Å (5 O), In at 2.10 Å (6 O), Zn at 2.16 Å (5 O), In at 2.33 Å (6 O)", "Bader_charge_e": -1.05}, {"atom": "O", "its_metals_(and_how_many_O_each_has)": "Ga at 1.89 Å (4 O), Zn at 2.00 Å (4 O), In at 2.24 Å (5 O)", "Bader_charge_e": -1.07}, {"atom": "O", "its_metals_(and_how_many_O_each_has)": "In at 2.12 Å (6 O), Zn at 2.17 Å (5 O)", "Bader_charge_e": -0.63}], "moving_O's_metals": "In at 2.12 Å (6 O), Zn at 2.17 Å (5 O)", "atoms_within_3.5_Å_of_the_moving_O_xyz": "O 0.00 0.00 0.00; O 0.85 0.64 -1.59; O -1.04 -0.19 1.62; In -1.22 -0.43 -1.67; Zn 0.33 2.13 -0.26; O 0.99 1.95 1.57; Zn -1.09 -2.15 1.28; Ga -0.11 1.05 2.70; O -1.99 -2.07 -0.44; O -1.59 2.42 -0.36; In -2.60 1.31 1.07", "imaginary_wavenumber_cm⁻¹": 326}, "end": {"it_is": "a peroxide ion", "bonds": ["O–O at 1.489 Å"], "its_anions": [{"atom": "O", "its_metals_(and_how_many_O_each_has)": "Ga at 1.92 Å (4 O), In at 2.22 Å (5 O), Zn at 2.41 Å (5 O)", "Bader_charge_e": -0.77}, {"atom": "O", "its_metals_(and_how_many_O_each_has)": "Zn at 2.05 Å (5 O), In at 2.29 Å (6 O)", "Bader_charge_e": -0.64}]}, "end_over_the_start_eV": {"r²SCAN": 0.33, "HSE06": 0.32, "DD-PBE0": 0.32, "HISS": 0.29, "HSE06, relaxed": 0.33}, "barrier_eV": {"r²SCAN": 1.0, "HSE06": 1.34, "DD-PBE0": 1.43, "HISS": 1.62, "HSE06, relaxed": 1.37}, "barrier's_range_across_methods": {"eV": 0.62, "percent_of_their_mean": 46}, "zero-point_change_eV": -0.03, "rates": {"100 °C": {"prefactor_THz": 3.4, "log10_of_the_rate_per_second": {"r²SCAN": -0.9, "HSE06": -5.6, "DD-PBE0": -6.7, "HISS": -9.4, "HSE06, relaxed": -6.0}, "range_in_decades": 8.4}, "250 °C": {"prefactor_THz": 2.9, "log10_of_the_rate_per_second": {"r²SCAN": 2.9, "HSE06": -0.5, "DD-PBE0": -1.3, "HISS": -3.2, "HSE06, relaxed": -0.7}, "range_in_decades": 6.0}, "400 °C": {"prefactor_THz": 2.7, "log10_of_the_rate_per_second": {"r²SCAN": 5.0, "HSE06": 2.4, "DD-PBE0": 1.8, "HISS": 0.3, "HSE06, relaxed": 2.2}, "range_in_decades": 4.7}}}], "barriers_of_the_other_hops_that_were_found,_in_r²SCAN_at_the_lower_cutoff_eV": [1.34, 1.56, 1.63, 2.48], "notes": ["r²SCAN's search found a way at about 0.98 eV on which its charge or spin doesn't stay in place, and which isn't counted.", "r²SCAN's search also met a minimum 0.15 eV under the start, with the defect 3.4 Å away and 2 of the atoms moved by over 0.5 Å.", "In r²SCAN, HSE06, DD-PBE0, HISS and relaxed HSE06, another charge's lowest form lies under the top of every hop that was found, so it may sooner change its charge in a film that has free electrons. Doing so in place may take more."]}], "note_on_the_runs": "A run of rough relaxations has up to four, with the time of all and the steps of the longest.", "run_times": ["rough r²SCAN relaxations of a search, in our DFT code, 15 runs (169 atoms): 396 to 1,264 s each on 4 vCPUs (AMD EPYC).", "rough r²SCAN bands, with their saddles and descents, in our DFT code, 33 runs (169 atoms): 323 to 4,268 s each on 4 vCPUs (AMD EPYC, Intel Xeon).", "r²SCAN saddle search and single point, in our DFT code, 3 runs (169 atoms): 314 to 505 s each on 8 vCPUs (AMD EPYC, Intel Xeon).", "single points in HSE06, DD-PBE0, HISS, with the search for lower states, in our DFT code, 6 runs (169 atoms): 40 to 43 s each on one H100.", "HSE06 saddle search and single point, in our DFT code, 3 runs (169 atoms): 34 to 46 s each on one H100.", "r²SCAN relaxation and single point, in our DFT code, 3 runs (169 atoms): 260 to 584 s each on 8 vCPUs (AMD EPYC, Intel Xeon).", "HSE06 relaxation and single point, in our DFT code, 3 runs (169 atoms): 24 to 29 s each on one H100.", "the whole cell's rough r²SCAN force constants, by finite differences, in our DFT code, 5 runs (169 atoms): 192 to 251 s each on one H100."]}